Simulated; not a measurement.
{"formula": "Zr6OsCl15", "space_group": "Im-3m", "property": "magnetic ground state among collinear orders", "method": {"name": "r²SCAN+rVV10", "program": "dft", "known_error": "On oxides and halides that come out as metals without a U in our tests, it told rightly whether a magnet has a net moment or is an antiferromagnet in 25 of 44, and gave moments to 32 of 38 that have no magnetic order. Its competing phases and elements may have used any of our builds. Put on one zero, their energies agreed within 0.13 meV per atom in nine of ten, but about one magnetic run in fifty ended in another state."}, "notes": ["The moments are spins alone, and a site's is that within a sphere whose radius is about 0.4 of its atom's shortest bond.", "The values with spin–orbit coupling rest on a further run, with no atom moved and the spins started along c. All the others leave it out.", "Without a U, r²SCAN+rVV10 can turn an insulating oxide or halide with moments into a metal.", "r²SCAN+rVV10 can give a metal moments that are too large, or that the real one lacks, and can choose the wrong order."], "caution": "Some of these results are doubtful; see the notes after them.", "structure": {"cell": {"a": 10.304}, "sites": [["Zr", "12e", 0.2467, 0, 0], ["Os", "2a", 0, 0, 0], ["Cl", "6b", 0, 0.5, 0.5], ["Cl", "24h", 0, 0.2491, 0.2491]], "relaxed_in": "r²SCAN+rVV10", "starting_structure": "a guess, made by putting other elements into another crystal's structure, and relaxing or resizing it with learned potentials"}, "values": {"magnetic_order": "ferromagnetic", "kind_of_order_is_decided_in_this_method": false, "net_moment_μB_per_formula_unit": 0.98, "magnetisation_T": 0.021, "site_moments_μB": {"Zr": 0.07}, "spin_polarisation_at_fermi_level_percent": -84, "with_spin_orbit": {"net_spin_moment_μB_per_formula_unit": 0.63}, "without_it_on_the_same_k_points": {"net_spin_moment_μB_per_formula_unit": 0.73}, "list_of_orders": [{"order": "parallel spins", "energy_meV_per_magnetic_atom": 0}, {"order": "no moments", "energy_meV_per_magnetic_atom": 4.6}]}, "ground_state": {"method": "r²SCAN+rVV10", "program": "dft", "energy_above_hull_meV_per_atom": 4}, "notes_on_the_results": {"notes": ["By their coarse meshes of k-points, the list's energies can be several meV off.", "The polarisation is averaged over about 0.1 eV, and is negative since it favours the minority spin.", "The magnetic order is undecided, since the lowest states are too close to rank with confidence. One of them has no moments, and the values are for another. The pairs that Cl bridges at over 140° are Zr–Cl–Zr at 5.22 Å (180°).", "No state is clearly lower than this one, of those found from eight collinear starts. The list's distances and energies, per Zr, are from rougher runs with fewer k-points, on the structure relaxed from parallel spins. With the full k-points, and relaxed only where that promised a gain, the best other state lies 2.7 meV per Zr higher. One rougher run, whose opposed spins are slight within the atomic spheres, ended 0.1 meV per Zr above parallel spins, and isn't counted among the other states.", "The ground state's Fermi level lies about 0.2 eV below a gap of about 1.1 eV, with 1 hole between them for every 22 atoms. The majority spin has a gap of 1.35 eV, with the Fermi level within 0.05 eV of its lower edge.", "Its states at the Fermi level have no value with spin–orbit coupling, since the ground state and the further runs with it and without it don't all have the same net moment, which may or may not be the coupling's doing."]}}